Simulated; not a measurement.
{"formula": "Ni8In2Bi", "space_group": "P4/mmm", "property": "Bader charges", "method": {"name": "r²SCAN, with Bader's analysis of the density", "program": "our DFT code", "known_error": "In our tests on over 100 crystals, our DFT code's and VASP's mean charges of an element differed by 0.01 e in the median, and by about 0.3 e at most, in perchlorates, where our DFT code's match a calculation with all the electrons."}, "notes": ["A Bader charge is not an oxidation state: in a salt it's usually smaller, and in an alloy it also counts how the atoms share the space.", "Our own script averages the atoms' charges, and gives any maximum of the density on a bond between two like atoms of a non-metal or metalloid to those atoms.", "Electrons between the atoms, as in an electride, count as an atom's unless the density has a maximum there.", "The values leave out spin–orbit coupling."], "caution": "The crystal's structure or ground state is in some doubt; see the notes after the results.", "values": {"mean_charges_e": {"Ni": -0.15, "In": 0.54, "Bi": 0.15}, "mean_basin_volumes_Å3": {"Ni": 12.6, "In": 14.0, "Bi": 23.0}}, "structure": {"cell": {"a": 3.699, "c": 11.073}, "sites": [["Ni", "2e", 0, 0.5, 0.5], ["Ni", "2g", 0, 0, 0.3355], ["Ni", "4i", 0, 0.5, 0.1695], ["In", "2h", 0.5, 0.5, 0.3334], ["Bi", "1a", 0, 0, 0]], "relaxed_in": "r²SCAN", "starting_structure": "a guess, made by putting other elements into a structure that a learned potential had relaxed, and scaling its cell"}, "ground_state": {"method": "r²SCAN", "program": "our DFT code", "energy_above_hull_meV_per_atom": 123, "magnetic_order": "antiferromagnetic", "kind_of_order_is_decided_in_this_method": false}, "notes_on_the_results": {"notes": ["The remaining notes are on the crystal's structure and ground state.", "The magnetic order is undecided, since the lowest states are too close to rank with confidence. DFT often gives a metal weak moments that the real one lacks, so this one's may not be real."]}, "run_times": {"this_property": ["Our DFT code, r²SCAN single point with Bader charges (22 atoms, 392 k-points, spin-polarised): 89 s on 16 vCPUs (AMD EPYC)."]}}